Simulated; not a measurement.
{"material": "P-4m2 HgCdTe₂(100) [zincblende (110)] on I4/mmm K₂HgO₂(001)", "family": "junctions of semiconductors and insulators", "design": {"substrate": "K2HgO2", "film": "HgCdTe2", "fit": 1}, "method": "One abrupt interface between two stoichiometric slabs in vacuum, at 0 K, with the film strained to the substrate. Indices are on the axes of each space group's standard setting. Each crystal was relaxed beforehand in r²SCAN+rVV10 in VASP. The learned potential PET-MAD ranked its faces and endings, and with D3 chose the arrangement, and but for magnetic metals and some other magnets set the film's thinning and inner displacements and each slab's far face, which DFT holds as they are. r²SCAN+rVV10 in our DFT code (PAW, 480 eV, dipole correction) relaxed up to 6 Å on each side of the interface, and the same atoms of each slab alone, for up to three pairs of endings. The values are those of the pair with the highest work of separation less the cost of its two cuts, which is the potential's less what the bare slabs gain in DFT. Band edges are those of the unstrained bulk crystals in HSE06, plus any spin–orbit shift from r²SCAN in VASP, lined up by the atoms' potentials in each slab's middle, and followed to the interface along any field there.", "check_against_measurements": {"summary": "The valence offsets were compared with published measurements on 103 pairs, whatever face was measured, and the conduction offsets on 40, many of them derived from measured gaps. They were 0.91 and 0.93 eV off (root mean square). Half of the valence offsets were within 0.38 eV, but 19 missed by over 1 eV, and the worst by 3.9 eV. Sorted afterwards, those with a face that is said to be made neutral by a partly filled plane, or with a warning of a field, did no better than predicting no change, and those with a gap of over 6 eV were about 1.2 eV off. The work and the dipole are unchecked. About a fifth of the library was added after this comparison: most of its magnets, ordered alloys and semimetals, every crystal of over 24 atoms, and those with Pr, Nd or a noble gas.", "properties": {"valence offset": {"bar": "missed, with a mean error in a change of 0.92 eV, against a bar of 0.35 and 1.76 for predicting no change", "least_change_taken_as_resolved": "0.95 eV"}, "conduction offset": {"bar": "missed, with a mean error in a change of 0.70 eV, against a bar of 0.35 and 1.42 for predicting no change", "least_change_taken_as_resolved": "0.95 eV"}}}, "known_limit": "Our DFT code often warns that a k-mesh, which is shifted off Γ, lacks the crystal's symmetry. For 107 bulk crystals with that warning, the HSE06 gaps were within 0.1 eV of VASP's. Its effect on the slabs is untested.", "warnings": ["Spin–orbit coupling may close or invert HgCdTe₂'s gap, which these edges don't allow for, so they may be out by a few tenths of an eV.", "Under this face, HgCdTe₂'s ordered cell has planes with unlike shares of Hg and Cd, where a random alloy's are alike. So its bare levels and the values belong to this ordering and ending, and needn't be the alloy's.", "HgCdTe₂ is a small ordered cell, which stands for a crystal whose mixed atoms are usually disordered. Its gap and band edges may differ from a random one's by a few tenths of an eV.", "Nothing tests how far the two crystals would react in time, or whether this interface could be grown. Other faces, endings or oxygen contents can give very different values."], "caution": "Some of these results are doubtful; see the notes after them.", "substrate": {"formula": "K2HgO2", "space_group": "I4/mmm", "lattice_lengths_A": [3.856, 3.856, 13.988], "face": "(001)", "cells_in_the_ending": 1, "outer_planes_before_relaxing": "K, O at 0.4 Å, Hg at 2.4 Å", "on_the_relaxed_bare_face": "each element's outermost atom lies at a depth of 0.0 Å for K, 0.4 Å for O and 2.4 Å for Hg", "hse06_gap_eV": 3.29, "r2scan_rvv10_gap_without_spin_orbit_coupling_eV": 2.36, "spin_orbit_coupling_included": true, "bare_ionisation_energy_eV": 3.84, "bare_electron_affinity_eV": 0.56}, "film": {"formula": "HgCdTe2", "space_group": "P-4m2", "lattice_lengths_A": [4.609, 4.609, 6.555], "face": "(100)", "cells_in_the_ending": 1, "outer_planes_before_relaxing": "CdTe, HgTe at 2.3 Å", "on_the_relaxed_bare_face": "each element's outermost atom lies at a depth of 0.0 Å for Te, 0.8 Å for Cd and 2.5 Å for Hg", "note": "The lattice lengths are the unstrained crystal's, and the bare levels the strained film's.", "hse06_gap_eV": 0.43, "r2scan_rvv10_gap_without_spin_orbit_coupling_eV": 0.29, "spin_orbit_coupling_included": true, "bare_ionisation_energy_eV": 5.09, "bare_electron_affinity_eV": 4.66}, "fit": "3 cells of HgCdTe₂(100) on 6 of K₂HgO₂(001), with [011] along [010], in 89.2 Å² and 150 atoms; the film is strained by +2.3% and −3.8% in the plane and +1.1% along its normal", "values": {"valence_offset_eV": -0.3, "conduction_offset_eV": -3.15, "work_of_separation_J_per_m2": 0.18, "shortest_distance_across_A": 3.33, "interface_dipole_eV": 0.95, "alignment": "staggered (type II), with the lower conduction edge in HgCdTe₂ and the higher valence edge in K₂HgO₂"}, "standard_errors": {"valence_offset_eV": 0.2, "conduction_offset_eV": 0.2, "interface_dipole_eV": 0.2, "shortest_distance_across_A": 0.05}, "definitions": {"valence_offset_eV": "The film's valence edge less the substrate's.", "conduction_offset_eV": "The film's conduction edge less the substrate's.", "work_of_separation_J_per_m2": "The energy to part the interface into two relaxed slabs, with the film still strained.", "shortest_distance_across_A": "The shortest distance between an atom of the substrate and one of the film.", "interface_dipole_eV": "How far joining raises the film's levels against the substrate's, from where a common vacuum level puts them.", "standard_errors": "Rough allowances for tied endings, a field in a slab, charge in r²SCAN's bands or a semimetal's gap on the k-mesh. They aren't statistical, and leave out the method's own error."}, "search": ["the learned potential PET-MAD, with D3's dispersion, relaxed 32 placings of 2 pairs of endings, and has a work of separation of 0.29 J/m² for this one", "K₂HgO₂ ends, before relaxing and in one cell of its face, in K, O at 0.4 Å, Hg at 2.4 Å", "HgCdTe₂ ends, before relaxing and in one cell of its face, in CdTe, HgTe at 2.3 Å", "HgCdTe₂'s indices are on its ordered cell's axes, and its (100) is the (110) face of its parent zincblende"], "other_endings": ["in the same DFT with HgCdTe₂ ending in HgTe, CdTe at 2.3 Å, which ranks 0.01 J/m² behind: valence offset −0.38 eV, conduction offset −3.23 eV, dipole +0.98 eV and work of separation 0.18 J/m², with a bare ionisation energy of 5.20 eV for HgCdTe₂ and Te–O nearest across (its joined cell's furthest atom, of Hg, moved 0.77 Å; less sure, for charge in r²SCAN's own bands)", "another pair of endings ties with the first, in this ranking or in the potential's alone, so its values could have come first"], "bonding": "shortest distance across 3.33 Å (Te–O, the film's atom first); contacts within 1.17 times their covalent radii and 0.7 Å of both atoms' shortest: Te–K 6.7 per nm² at 3.62–3.81 Å, Cd–K 2.2 per nm² at 4.00 Å", "structure": {"cell_A": [[7.712, 0.0, 0.0], [0.0, 11.568, 0.0], [0.0, 0.0, 57.6]], "symbols": "K O Hg O K K O Hg O K K O Hg O K K O Hg O K K O Hg O K K O Hg O K K O Hg O K K O Hg O K K O Hg O K K O Hg O K K O Hg O K K O Hg O K K O Hg O K K O Hg O K K O Hg O K K O Hg O K K O Hg O K K O Hg O K Hg Te Cd Te Hg Te Cd Te Hg Te Cd Te Hg Te Cd Te Hg Te Cd Te Hg Te Cd Te Hg Te Cd Te Hg Te Cd Te Hg Te Cd Te Hg Te Cd Te Hg Te Cd Te Hg Te Cd Te Hg Te Cd Te Hg Te Cd Te Hg Te Cd Te", "substrate_atoms": 90, "positions_from_the_learned_potential_A": [[1.93, 1.93, 7.22], [3.86, 3.86, 7.64], [0.0, 0.0, 9.62], [7.71, 11.57, 11.59], [1.93, 1.93, 11.97], [0.0, 0.0, 14.21], [1.93, 1.93, 14.6], [1.93, 1.93, 16.59], [1.93, 1.93, 18.58], [0.0, 0.0, 18.97], [1.93, 1.93, 21.21], [3.86, 3.86, 21.58], [0.01, 0.02, 23.58], [0.01, 0.01, 25.55], [1.94, 1.91, 26.12], [1.93, 5.79, 7.22], [3.86, 7.72, 7.64], [0.0, 3.86, 9.62], [7.71, 3.86, 11.59], [1.93, 5.78, 11.97], [0.0, 3.86, 14.21], [1.93, 5.78, 14.6], [1.93, 5.78, 16.59], [1.93, 5.78, 18.58], [0.0, 3.86, 18.97], [1.93, 5.78, 21.21], [3.86, 7.72, 21.58], [0.0, 3.84, 23.54], [7.71, 3.83, 25.5], [1.89, 5.8, 25.96], [1.93, 9.64, 7.22], [3.86, 0.0, 7.64], [0.0, 7.71, 9.62], [7.71, 7.71, 11.59], [1.93, 9.64, 11.97], [0.0, 7.71, 14.21], [1.93, 9.64, 14.6], [1.93, 9.64, 16.59], [1.93, 9.64, 18.58], [0.0, 7.71, 18.97], [1.93, 9.64, 21.21], [3.86, 0.0, 21.54], [7.7, 7.71, 23.52], [7.69, 7.71, 25.48], [1.93, 9.63, 26.05], [5.79, 1.93, 7.22], [0.01, 3.86, 7.64], [3.86, 0.0, 9.62], [3.85, 11.57, 11.59], [5.78, 1.93, 11.97], [3.86, 0.0, 14.21], [5.78, 1.93, 14.6], [5.78, 1.93, 16.59], [5.78, 1.93, 18.58], [3.86, 0.0, 18.97], [5.78, 1.93, 21.21], [0.0, 3.86, 21.56], [3.85, 11.56, 23.52], [3.86, 11.56, 25.48], [5.75, 1.94, 25.99], [5.79, 5.79, 7.22], [0.01, 7.72, 7.64], [3.86, 3.86, 9.62], [3.85, 3.86, 11.59], [5.78, 5.78, 11.97], [3.86, 3.86, 14.21], [5.78, 5.78, 14.6], [5.78, 5.78, 16.59], [5.78, 5.78, 18.58], [3.86, 3.86, 18.97], [5.78, 5.78, 21.21], [0.0, 7.71, 21.54], [3.84, 3.85, 23.56], [3.82, 3.86, 25.52], [5.77, 5.75, 26.08], [5.79, 9.64, 7.22], [0.01, 0.0, 7.64], [3.86, 7.71, 9.62], [3.85, 7.71, 11.59], [5.78, 9.64, 11.97], [3.86, 7.71, 14.21], [5.78, 9.64, 14.6], [5.78, 9.64, 16.59], [5.78, 9.64, 18.58], [3.86, 7.71, 18.97], [5.78, 9.64, 21.21], [0.0, 0.01, 21.61], [3.87, 7.72, 23.56], [3.86, 7.72, 25.52], [5.81, 9.64, 26.02], [5.58, 5.09, 49.57], [3.19, 3.86, 50.38], [2.11, 4.68, 47.91], [7.19, 3.68, 47.8], [5.92, 4.76, 45.5], [3.29, 3.74, 45.5], [2.05, 4.73, 43.17], [7.16, 3.71, 43.17], [5.92, 4.76, 40.85], [3.29, 3.74, 40.84], [2.05, 4.73, 38.51], [7.16, 3.71, 38.52], [5.92, 4.76, 36.19], [3.29, 3.74, 36.18], [2.05, 4.73, 33.85], [7.16, 3.71, 33.86], [6.05, 4.59, 31.41], [3.35, 3.65, 31.59], [1.72, 5.01, 29.85], [7.1, 3.79, 28.92], [0.44, 8.94, 49.57], [5.76, 7.71, 50.38], [4.68, 8.54, 47.91], [2.05, 7.54, 47.8], [0.78, 8.62, 45.5], [5.86, 7.6, 45.5], [4.62, 8.59, 43.17], [2.01, 7.57, 43.17], [0.78, 8.62, 40.85], [5.86, 7.6, 40.84], [4.62, 8.59, 38.51], [2.01, 7.57, 38.52], [0.78, 8.62, 36.19], [5.86, 7.6, 36.18], [4.62, 8.59, 33.85], [2.01, 7.57, 33.86], [0.76, 8.53, 31.52], [5.84, 7.5, 31.55], [4.21, 8.89, 29.81], [1.84, 7.66, 29.05], [3.01, 1.23, 49.57], [0.62, 11.57, 50.38], [7.25, 0.83, 47.91], [4.62, 11.4, 47.8], [3.35, 0.91, 45.5], [0.72, 11.45, 45.5], [7.19, 0.88, 43.17], [4.59, 11.43, 43.17], [3.35, 0.91, 40.85], [0.72, 11.45, 40.84], [7.19, 0.88, 38.51], [4.59, 11.43, 38.52], [3.35, 0.91, 36.19], [0.72, 11.45, 36.18], [7.19, 0.88, 33.85], [4.59, 11.43, 33.86], [3.42, 0.76, 31.46], [0.71, 11.4, 31.54], [6.77, 1.14, 29.75], [4.38, 11.53, 28.91]], "relaxed_positions_A": [[1.93, 1.93, 7.22], [3.86, 3.86, 7.64], [0.0, 0.0, 9.62], [7.71, 11.57, 11.59], [1.93, 1.93, 11.97], [0.0, 0.0, 14.21], [1.93, 1.93, 14.6], [1.93, 1.93, 16.59], [1.93, 1.93, 18.58], [0.0, 0.0, 18.97], [1.93, 1.93, 21.21], [3.85, 3.85, 21.6], [0.0, 0.02, 23.61], [0.0, 0.03, 25.58], [1.94, 1.93, 26.03], [1.93, 5.79, 7.22], [3.86, 7.72, 7.64], [0.0, 3.86, 9.62], [7.71, 3.86, 11.59], [1.93, 5.78, 11.97], [0.0, 3.86, 14.21], [1.93, 5.78, 14.6], [1.93, 5.78, 16.59], [1.93, 5.78, 18.58], [0.0, 3.86, 18.97], [1.93, 5.78, 21.21], [3.86, 7.71, 21.62], [0.0, 3.84, 23.59], [7.71, 3.85, 25.56], [1.91, 5.8, 25.87], [1.93, 9.64, 7.22], [3.86, 0.0, 7.64], [0.0, 7.71, 9.62], [7.71, 7.71, 11.59], [1.93, 9.64, 11.97], [0.0, 7.71, 14.21], [1.93, 9.64, 14.6], [1.93, 9.64, 16.59], [1.93, 9.64, 18.58], [0.0, 7.71, 18.97], [1.93, 9.64, 21.21], [3.86, -0.0, 21.59], [7.7, 7.71, 23.54], [7.7, 7.72, 25.5], [1.92, 9.65, 25.96], [5.79, 1.93, 7.22], [0.01, 3.86, 7.64], [3.86, 0.0, 9.62], [3.85, 11.57, 11.59], [5.78, 1.93, 11.97], [3.86, 0.0, 14.21], [5.78, 1.93, 14.6], [5.78, 1.93, 16.59], [5.78, 1.93, 18.58], [3.86, 0.0, 18.97], [5.78, 1.93, 21.21], [0.0, 3.85, 21.62], [3.86, 11.56, 23.56], [3.85, 11.57, 25.53], [5.75, 1.95, 25.9], [5.79, 5.79, 7.22], [0.01, 7.72, 7.64], [3.86, 3.86, 9.62], [3.85, 3.86, 11.59], [5.78, 5.78, 11.97], [3.86, 3.86, 14.21], [5.78, 5.78, 14.6], [5.78, 5.78, 16.59], [5.78, 5.78, 18.58], [3.86, 3.86, 18.97], [5.78, 5.78, 21.21], [-0.0, 7.71, 21.57], [3.84, 3.86, 23.57], [3.83, 3.87, 25.54], [5.77, 5.79, 25.99], [5.79, 9.64, 7.22], [0.01, 0.0, 7.64], [3.86, 7.71, 9.62], [3.85, 7.71, 11.59], [5.78, 9.64, 11.97], [3.86, 7.71, 14.21], [5.78, 9.64, 14.6], [5.78, 9.64, 16.59], [5.78, 9.64, 18.58], [3.86, 7.71, 18.97], [5.78, 9.64, 21.21], [0.0, 0.0, 21.64], [3.87, 7.73, 23.59], [3.86, 7.73, 25.57], [5.82, 9.64, 25.93], [5.55, 5.08, 49.52], [3.17, 3.85, 50.32], [2.09, 4.68, 47.85], [7.17, 3.68, 47.74], [5.9, 4.76, 45.45], [3.26, 3.74, 45.44], [2.03, 4.73, 43.11], [7.13, 3.71, 43.12], [5.9, 4.76, 40.79], [3.26, 3.74, 40.78], [2.03, 4.73, 38.45], [7.13, 3.71, 38.46], [5.9, 4.76, 36.13], [3.26, 3.74, 36.12], [2.03, 4.73, 33.8], [7.13, 3.71, 33.8], [6.05, 4.56, 31.3], [3.34, 3.64, 31.55], [1.72, 4.98, 29.78], [7.09, 3.77, 28.83], [0.41, 8.94, 49.52], [5.74, 7.71, 50.32], [4.66, 8.54, 47.85], [2.03, 7.54, 47.74], [0.76, 8.62, 45.45], [5.84, 7.6, 45.44], [4.6, 8.59, 43.11], [1.99, 7.57, 43.12], [0.76, 8.62, 40.79], [5.84, 7.6, 40.78], [4.6, 8.59, 38.45], [1.99, 7.57, 38.46], [0.76, 8.62, 36.13], [5.84, 7.6, 36.12], [4.6, 8.59, 33.8], [1.99, 7.57, 33.8], [0.76, 8.52, 31.42], [5.83, 7.49, 31.51], [4.23, 8.87, 29.73], [1.85, 7.64, 28.99], [2.98, 1.23, 49.52], [0.6, 11.57, 50.32], [7.23, 0.83, 47.85], [4.6, 11.4, 47.74], [3.33, 0.9, 45.45], [0.69, 11.45, 45.44], [7.17, 0.88, 43.11], [4.56, 11.42, 43.12], [3.33, 0.9, 40.79], [0.69, 11.45, 40.78], [7.17, 0.88, 38.45], [4.56, 11.42, 38.46], [3.33, 0.9, 36.13], [0.69, 11.45, 36.12], [7.17, 0.88, 33.8], [4.56, 11.42, 33.8], [3.43, 0.74, 31.35], [0.71, 11.4, 31.5], [6.79, 1.11, 29.67], [4.38, 11.52, 28.84]], "largest_force_eV_per_A": 0.022}, "notes_on_the_results": {"warnings": ["In r²SCAN's narrower gaps the two crystals' bands overlap, so charge that passes between them may make the offsets too small."]}, "run_times": ["structure search with the learned potential PET-MAD and D3 (150 atoms): 373 s on 16 vCPUs (AMD EPYC).", "r²SCAN+rVV10 potentials and edges of a bulk crystal in our DFT code, 2 runs (4 to 5 atoms): 4 to 7 s each on 16 vCPUs (AMD EPYC).", "HSE06 band edges of a bulk crystal in our DFT code, 2 runs (4 to 5 atoms): 8 to 10 s each on 16 vCPUs (AMD EPYC).", "r²SCAN+rVV10 relaxation of a slab in our DFT code, 5 runs (60 to 150 atoms): 42 to 975 s each on 16 vCPUs (AMD EPYC, Intel Xeon).", "r²SCAN+rVV10 single point of a slab in our DFT code, 5 runs (60 to 150 atoms): 49 to 704 s each on 16 vCPUs (AMD EPYC, Intel Xeon)."]}